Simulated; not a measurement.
{"formula": "NaCm(SeO4)2", "space_group": "P-1", "property": "altermagnetism and spin splitting", "method": {"name": "r²SCAN", "program": "dft", "known_error": "Its classing of a given order agreed with a second analysis for all 137 antiferromagnets in our tests, so it is as sure as the calculated order and structure."}, "notes": ["These values belong to the calculated collinear order, which may well not be the real one, and another order would have others.", "The values leave out spin–orbit coupling.", "The remaining notes are on the crystal's structure and ground state.", "Nearly all the compounds of Cm from which the hull is built are copies of like elements' compounds, so a missing competing phase is likelier than usual.", "The gap in r²SCAN is typically 20 to 30% too narrow, by our tests.", "With spin–orbit coupling a gap in r²SCAN is usually too narrow, so it needn't be nearer the real one than the gap without.", "r²SCAN can choose the wrong magnetic order, or give one to a crystal that really has none."], "caution": "The crystal's structure or ground state is in some doubt; see the notes after the results.", "structure": {"cell": {"a": 6.58, "b": 7.08, "c": 7.319, "alpha": 80.62, "beta": 83.31, "gamma": 89.51}, "sites": [["Na", "2i", 0.0728, 0.1912, 0.221], ["Cm", "2i", 0.3546, 0.6937, 0.3025], ["Se", "2i", 0.134, 0.3133, 0.7164], ["Se", "2i", 0.4282, 0.7844, 0.789], ["O", "2i", 0.0071, 0.8547, 0.3407], ["O", "2i", 0.0342, 0.5156, 0.2641], ["O", "2i", 0.2562, 0.2415, 0.8966], ["O", "2i", 0.2748, 0.794, 0.9815], ["O", "2i", 0.2842, 0.7859, 0.6197], ["O", "2i", 0.3241, 0.3863, 0.5492], ["O", "2i", 0.4099, 0.0335, 0.2596], ["O", "2i", 0.4333, 0.4086, 0.1821]], "relaxed_in": "r²SCAN", "starting_structure": "a guess, made by putting other elements into another crystal's structure, with its cell estimated from like compounds, by learned potentials and a fit to DFT's volumes"}, "values": {"is_altermagnet": false, "largest_spin_moment_within_a_sphere_μB": 6.46}, "ground_state": {"method": "r²SCAN", "program": "dft", "energy_above_hull_meV_per_atom": 0, "magnetic_order": "antiferromagnetic", "kind_of_order_is_decided_in_this_method": false}, "notes_on_the_results": {"notes": ["In the calculated order, spins are opposed in all of the Cm–Cm pairs at 4.26 Å and in all at 5.67 Å. The real crystal's pattern can be another.", "It isn't an altermagnet, since an inversion takes one spin's atoms to the other's, which makes the two spins' bands the same at every k-point. None of the orders that were searched is one.", "The remaining notes are on the crystal's structure and ground state.", "The magnetic order is undecided, since the lowest states are too close to rank with confidence.", "The gap depends on the order: in r²SCAN and on the same k-points, another state, with a net moment of 7.0 μB per formula unit, has a gap that is 0.15 eV narrower."]}}